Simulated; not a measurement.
{"title": "I dissolved in IrO₂, between its sites and at its vacancies", "series": ["I in conducting borides, oxides and phosphides, at vacancies", "I in conducting borides, oxides and phosphides, between the sites", "Light impurities in IrO₂, at Ir vacancies", "Light impurities in IrO₂, at O vacancies", "Light impurities in IrO₂, between the sites"], "method": "Plane-wave PAW DFT in VASP 6.6.1, in a neutral periodic cell of the ideal crystal, of fixed size, with no spin–orbit coupling. The supercells have no spin, though PBEsol tested the guest's main structures for a moment. The learned potentials PET-MAD-S 1.6 and PET-OMat-S 1.0 proposed structures and shaped the optimiser's steps, and give none of the values. r²SCAN relaxed them with quicker settings: a coarse 2×2×2 k-mesh, a smearing of 0.2 eV, a cutoff of 400 eV, and softer PAW datasets, some with fewer semicore shells. Those also gave the guest's force constants, by central differences with the host held still. Its final energies are single points at 500 eV, with the recommended or harder datasets, on a 5×5×5 mesh in the coarse mesh's density (Harris's energy), extrapolated from a smearing of 0.1 eV to none. For those each structure was given any symmetry that it had within 0.1 Å, and stretched to those datasets' lattice, which was relaxed at 800 eV. r²SCAN+rVV10, PBEsol and RPBE gave single points at those structures on the coarse mesh, stretched to each one's own lattice (for r²SCAN+rVV10 only to first order, by the pressure), and take r²SCAN's correction for the mesh and its force constants. Each relaxed its own gases and elements.", "search": "Each potential relaxed the guest from starts all over the crystal and within 2.8 Å of each vacancy, and shook the lowest forms. Forms with a neighbour of another element in the vacancy, and the guest at that neighbour's site, were also sought. r²SCAN screened the unlike low ones by single points, and relaxed the likeliest. A lower form can be missed, and the guest meets no other defect or guest. Twenty random cases were searched again, harder and from another seed but with the same potentials. They gave no lower interstitial, and one trap that was 0.04 eV lower. ", "definitions": "A solution energy is that of putting one guest atom in the crystal, in the lowest form found, and is positive where that costs energy. It's static unless it has the zero-point energies, of the guest and the gas alone. At a vacancy the guest may take the empty site or lie beside it, and the removed atom joins its own pure element (face-centred cubic Ir; O₂ gas), so those energies are lower in a crystal that is poor in that element, and the sites are not for one equilibrium. A binding energy is that gained when an interstitial guest meets a vacancy that is already there. A solubility is the guests per host atom in equilibrium with 1 bar of each named gas, for an ideal gas and guests that don't meet. Above about −2 it only says how far the guest's activity must fall for the solution to be dilute, and any compound that the guest forms with the host would cap it. Values at a temperature count the guest's own harmonic vibrations and its equivalent places, but not the host's vibrations, expansion, melting or changes of phase, which can be worth a decade or two. A relaxation volume is the defect's swelling of the crystal at a fixed shape: the rise in the cell's pressure times its volume, over the bulk modulus for an even scaling of the perfect crystal. A free crystal's can differ much where the crystal is anisotropic or its atoms shift under pressure, and a small one even in sign. The strain energy is roughly what the even swelling would release, and hasn't been taken off.", "known_errors": "We found no sound measurement for this sort of guest and host, so these values are unchecked. In tests, a still finer mesh moved solution and binding energies by up to 0.07 eV (6%) in eight cases, harder datasets at 600 eV by up to 0.04 eV (1%) in six, and a self-consistent density moved five solution energies by up to 0.03 eV (1%). Seventeen metals' vacancies were within 3% of a second program's. The fine mesh's own correction can be 0.6 eV (20 to 60%), so the other methods, which borrow it, aren't wholly independent. The cell's size wasn't tested. Relaxation volumes come from the coarse mesh, and were up to 12% off for five interstitials, and probably about 20% for copper's vacancy, though one doubtful test gave 50%.", "doubts": ["Some of these results are doubtful; see the notes after them."], "host": {"name": "IrO₂", "structure": "rutile", "space_group": "P4_2/mnm (136)", "r²SCAN lattice constants, Å": [4.505, 4.505, 3.177], "r²SCAN bulk modulus, under a uniform stretch with no relaxation, GPa": 307, "supercell": "144 sites, about 13 Å or more from their images", "formation energy, eV per atom": {"r²SCAN": -0.89, "r²SCAN+rVV10": -0.94, "PBEsol": -0.85, "RPBE": -0.58}, "r²SCAN mean Bader charges, e": {"Ir": 1.75, "O": -0.87}}, "forms": {"as an interstitial": {"solution energy, eV": {"from I₂ gas": {"static": {"r²SCAN": 8.62, "r²SCAN+rVV10": 8.41, "PBEsol": 8.24, "RPBE": 8.49}, "with zero-point energies": {"r²SCAN": 8.65, "r²SCAN+rVV10": 8.44, "PBEsol": 8.27, "RPBE": 8.53}}, "from HI, leaving H₂": {"static": {"r²SCAN": 8.7, "r²SCAN+rVV10": 8.47, "PBEsol": 8.32, "RPBE": 8.53}, "with zero-point energies": {"r²SCAN": 8.73, "r²SCAN+rVV10": 8.51, "PBEsol": 8.35, "RPBE": 8.57}}}, "agreement": "r²SCAN, r²SCAN+rVV10, PBEsol and RPBE put the static solution energy from I₂ gas from 8.24 to 8.62 eV, a spread of 4% of r²SCAN's value.", "log₁₀ of the solubility in this form": {"under I₂": {"100 °C": {"r²SCAN": -122.1, "r²SCAN+rVV10": -119.3, "PBEsol": -117.0, "RPBE": -120.4}, "400 °C": {"r²SCAN": -70.0, "r²SCAN+rVV10": -68.5, "PBEsol": -67.2, "RPBE": -69.1}, "800 °C": {"r²SCAN": -45.8, "r²SCAN+rVV10": -44.8, "PBEsol": -44.0, "RPBE": -45.3}}, "under HI and H₂": {"100 °C": {"r²SCAN": -123.8, "r²SCAN+rVV10": -120.8, "PBEsol": -118.8, "RPBE": -121.6}, "400 °C": {"r²SCAN": -71.2, "r²SCAN+rVV10": -69.5, "PBEsol": -68.4, "RPBE": -70.0}, "800 °C": {"r²SCAN": -46.7, "r²SCAN+rVV10": -45.7, "PBEsol": -45.0, "RPBE": -46.0}}}, "r²SCAN's lowest form": {"form": "The guest lies 1.17 Å from the nearest site, which is one of Ir. Site with no atom of its own within 0.7 Å: Ir (1.2 Å from the guest). An atom of Ir (2.3 Å from the guest) lies off the sites, or shares one.", "guest's nearest atoms' distances, Å": {"O": [1.96, 1.97, 1.97], "Ir": [2.35]}, "guest's Bader charge, e": 1.92, "guest's Bader volume, Å³": 14.1, "quanta of the guest's vibrations, meV": [23, 29, 31], "relaxation volume, Å³": 25.0, "strain energy of the fixed cell, eV": 0.39, "atoms around the guest (x y z from it, Å)": "O -0.16 -1.96 0.00; O 0.18 0.67 -1.85; O 0.18 0.67 1.85; Ir 2.25 -0.66 0.00; O -2.23 1.37 0.00; O 2.49 1.28 0.00; O -0.29 2.89 0.00; Ir -1.21 2.12 -1.65; Ir -1.21 2.12 1.65; O 2.22 -1.06 -1.89; O 2.22 -1.06 1.89; O -2.48 -1.08 -1.58; O -2.48 -1.08 1.58; Ir -1.15 -2.57 -1.63; Ir -1.15 -2.57 1.63; Ir -3.40 -0.22 0.00"}}, "at the Ir vacancy": {"lone vacancy's formation energy, eV": {"r²SCAN": 3.89, "r²SCAN+rVV10": 3.99, "PBEsol": 3.05, "RPBE": 2.29}, "solution energy, with the making of the vacancy, eV": {"from I₂ gas": {"static": {"r²SCAN": 3.98, "r²SCAN+rVV10": 3.72, "PBEsol": 3.23, "RPBE": 3.79}, "with zero-point energies": {"r²SCAN": 4.01, "r²SCAN+rVV10": 3.75, "PBEsol": 3.26, "RPBE": 3.82}}, "from HI, leaving H₂": {"static": {"r²SCAN": 4.06, "r²SCAN+rVV10": 3.79, "PBEsol": 3.32, "RPBE": 3.83}, "with zero-point energies": {"r²SCAN": 4.09, "r²SCAN+rVV10": 3.81, "PBEsol": 3.34, "RPBE": 3.86}}}, "binding energy, eV": {"static": {"r²SCAN": 8.53, "r²SCAN+rVV10": 8.68, "PBEsol": 8.05, "RPBE": 6.99}, "with zero-point energies": {"r²SCAN": 8.53, "r²SCAN+rVV10": 8.69, "PBEsol": 8.06, "RPBE": 7.0}}, "agreement": "r²SCAN, r²SCAN+rVV10, PBEsol and RPBE put the static binding energy from 6.99 to 8.68 eV, a spread of 20% of r²SCAN's value.", "log₁₀ of the vacancies per host atom that would trap half of the guests": {"100 °C": {"r²SCAN": -115.2, "r²SCAN+rVV10": -117.3, "PBEsol": -108.8, "RPBE": -94.5}, "400 °C": {"r²SCAN": -63.9, "r²SCAN+rVV10": -65.0, "PBEsol": -60.3, "RPBE": -52.4}, "800 °C": {"r²SCAN": -40.1, "r²SCAN+rVV10": -40.8, "PBEsol": -37.9, "RPBE": -32.9}}, "in r²SCAN": {"form": "The guest is on a site of Ir, 0.0 Å from its centre.", "guest's nearest atoms' distances, Å": {"O": [2.01, 2.01, 2.09, 2.09, 2.09, 2.09]}, "guest's Bader charge, e": 2.6, "guest's Bader volume, Å³": 12.6, "quanta of the guest's vibrations, meV": [22, 26, 26], "relaxation volume, Å³": 8.2, "strain energy of the fixed cell, eV": 0.04, "atoms around the guest (x y z from it, Å)": "O 1.42 1.42 0.00; O -1.42 -1.42 0.00; O -0.89 0.89 1.67; O 0.89 -0.89 1.67; O -0.89 0.89 -1.67; O 0.89 -0.89 -1.67; Ir 0.00 0.00 3.24; Ir 0.00 0.00 -3.24; O -1.39 3.11 0.00; O -3.11 1.39 0.00; O 3.11 -1.39 0.00; O 1.39 -3.11 0.00"}}, "at the O vacancy": {"lone vacancy's formation energy, eV": {"r²SCAN": 3.6, "r²SCAN+rVV10": 3.71, "PBEsol": 3.5, "RPBE": 2.9}, "solution energy, with the making of the vacancy, eV": {"from I₂ gas": {"static": {"r²SCAN": 7.48, "r²SCAN+rVV10": 7.37, "PBEsol": 7.13, "RPBE": 6.95}, "with zero-point energies": {"r²SCAN": 7.51, "r²SCAN+rVV10": 7.41, "PBEsol": 7.16, "RPBE": 6.98}}, "from HI, leaving H₂": {"static": {"r²SCAN": 7.55, "r²SCAN+rVV10": 7.44, "PBEsol": 7.21, "RPBE": 6.99}, "with zero-point energies": {"r²SCAN": 7.59, "r²SCAN+rVV10": 7.48, "PBEsol": 7.25, "RPBE": 7.02}}}, "binding energy, eV": {"static": {"r²SCAN": 4.74, "r²SCAN+rVV10": 4.74, "PBEsol": 4.61, "RPBE": 4.45}, "with zero-point energies": {"r²SCAN": 4.74, "r²SCAN+rVV10": 4.73, "PBEsol": 4.61, "RPBE": 4.45}}, "agreement": "r²SCAN, r²SCAN+rVV10, PBEsol and RPBE put the static binding energy from 4.45 to 4.74 eV, a spread of 6% of r²SCAN's value.", "log₁₀ of the vacancies per host atom that would trap half of the guests": {"100 °C": {"r²SCAN": -64.1, "r²SCAN+rVV10": -64.1, "PBEsol": -62.4, "RPBE": -60.2}, "400 °C": {"r²SCAN": -35.6, "r²SCAN+rVV10": -35.6, "PBEsol": -34.6, "RPBE": -33.4}, "800 °C": {"r²SCAN": -22.4, "r²SCAN+rVV10": -22.4, "PBEsol": -21.8, "RPBE": -21.0}}, "in r²SCAN": {"form": "The guest is on a site of O, 0.66 Å from its centre.", "guest's nearest atoms' distances, Å": {"Ir": [2.31, 2.36, 2.36, 2.96], "O": [2.66, 2.66, 2.7, 2.7, 2.7, 2.75]}, "guest's Bader charge, e": 0.62, "guest's Bader volume, Å³": 18.5, "quanta of the guest's vibrations, meV": [21, 31, 40], "relaxation volume, Å³": 19.2, "strain energy of the fixed cell, eV": 0.23, "atoms around the guest (x y z from it, Å)": "Ir -2.07 -1.03 0.00; Ir 0.57 1.51 1.72; Ir 0.57 1.51 -1.72; O 2.08 0.16 1.66; O 2.08 0.16 -1.66; O -1.07 -1.88 1.61; O -1.07 -1.88 -1.61; O 1.35 2.34 0.00; O 1.46 -2.33 0.00; Ir 2.84 -0.82 0.00; O -2.73 -0.05 1.61; O -2.73 -0.05 -1.61; O -0.34 0.56 3.23; O -0.34 0.56 -3.23; O -0.89 2.82 1.62; O -0.89 2.82 -1.62"}}}, "notes_on_the_results": {"doubts": ["The fixed cell holds 0.39 eV of strain with the lowest interstitial, and in a larger one its energy would probably be lower by half of that or more."]}, "run_times": ["a perfect crystal, relaxed in r²SCAN in VASP, 3 runs (1 to 6 atoms): 86 to 685 s each on 32 vCPUs (AMD EPYC, Intel Xeon).", "a perfect crystal, relaxed in PBEsol in VASP, 2 runs (1 to 6 atoms): 42 to 514 s each on 32 vCPUs (AMD EPYC).", "a perfect crystal, relaxed in RPBE in VASP, 2 runs (1 to 6 atoms): 52 to 470 s each on 32 vCPUs (AMD EPYC).", "a perfect crystal, relaxed in r²SCAN+rVV10 in VASP, 2 runs (1 to 6 atoms): 92 to 683 s each on 32 vCPUs (AMD EPYC).", "a reference gas, relaxed in r²SCAN in VASP, with its vibrations, 4 runs (2 atoms): 191 to 478 s each on 16 vCPUs (AMD EPYC, Intel Xeon).", "a reference gas, relaxed in PBEsol in VASP, with its vibrations, 4 runs (2 atoms): 65 to 297 s each on 16 vCPUs (AMD EPYC).", "a reference gas, relaxed in RPBE in VASP, with its vibrations, 4 runs (2 atoms): 65 to 297 s each on 16 vCPUs (AMD EPYC).", "a reference gas, relaxed in r²SCAN+rVV10 in VASP, with its vibrations, 4 runs (2 atoms): 435 to 1,077 s each on 16 vCPUs (AMD EPYC, Intel Xeon).", "single points in r²SCAN and r²SCAN+rVV10 in VASP, with Bader charges by critic2, and r²SCAN's levels on the fine mesh, 9 runs (143 to 145 atoms): 7,277 to 11,236 s each on 32 vCPUs (AMD EPYC, Intel Xeon).", "a PBEsol single point in VASP, on the coarse mesh, 9 runs (143 to 145 atoms): 1,099 to 1,878 s each on 16 vCPUs (AMD EPYC, Intel Xeon).", "a RPBE single point in VASP, on the coarse mesh, 9 runs (143 to 145 atoms): 1,268 to 2,160 s each on 16 vCPUs (AMD EPYC, Intel Xeon).", "a search for forms and paths with the learned potential PET-MAD-S 1.6, which only proposes structures (145 atoms): 1,510 s on 8 vCPUs (Intel Xeon).", "a search for forms and paths with the learned potential PET-OMat-S 1.0, which only proposes structures (145 atoms): 897 s on 8 vCPUs (AMD EPYC).", "the choice of the next runs, with any further paths from the learned potential PET-MAD-S 1.6, 6 runs: 2 to 238 s each on 4 vCPUs (AMD EPYC).", "a r²SCAN single point in VASP, to screen a proposed structure, 23 runs (145 atoms): 962 to 5,086 s each on 16 vCPUs (AMD EPYC, Intel Xeon).", "a r²SCAN relaxation in VASP, with the guest's force constants, 6 runs (144 to 145 atoms): 2,337 to 6,273 s each on 32 vCPUs (AMD EPYC, Intel Xeon).", "a r²SCAN search for a saddle in VASP, with the guest's force constants and a descent to its ends, 6 runs (145 atoms): 1,634 to 12,065 s each on 32 vCPUs (AMD EPYC, Intel Xeon).", "PBEsol single points in VASP, with and without spin, 4 runs (144 to 145 atoms): 2,749 to 4,284 s each on 16 vCPUs (AMD EPYC, Intel Xeon).", "a search for single sites' forms with the learned potential PET-MAD-S 1.6, which only proposes structures, 2 runs (143 atoms): 1,388 to 1,789 s each on 4 vCPUs (AMD EPYC).", "a search for single sites' forms with the learned potential PET-OMat-S 1.0, which only proposes structures, 2 runs (143 atoms): 1,031 to 1,312 s each on 4 vCPUs (AMD EPYC).", "a r²SCAN relaxation in VASP, 2 runs (143 atoms): 1,878 to 2,682 s each on 32 vCPUs (AMD EPYC).", "a search for the guest's forms at a vacancy with the learned potential PET-MAD-S 1.6, which only proposes structures, 4 runs (144 atoms): 454 to 623 s each on 8 vCPUs (AMD EPYC).", "a search for the guest's forms at a vacancy with the learned potential PET-OMat-S 1.0, which only proposes structures, 2 runs (144 atoms): 333 to 389 s each on 8 vCPUs (Intel Xeon)."]}